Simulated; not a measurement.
{"formula": "Sr2Sn3O8", "space_group": "C2/m", "property": "lattice thermal conductivity", "of": {"temperature_K": 600}, "method": {"name": "the phonons' Boltzmann equation with three-phonon, four-phonon and isotope scattering, and wave-like tunnelling between branches, on forces from r²SCAN", "program": "The DFT code, phono3py 4.13 and FourPhonon 1.3, with our own scripts for the force constants", "known_error": "In our test of r²SCAN near 300 K on 44 crystals that are bonded in three dimensions, it lay typically 13% above single crystals' measured values and 50% above polycrystals', and one in ten was off by a factor of 2."}, "notes": ["The crystal is taken as perfectly ordered, and any mixing of its elements on one kind of site, as in a solid solution, would usually lower the conductivity, and greatly if their masses differ widely.", "The conductivity is a mean over directions, for the perfect lattice as it is at 0 K, whether or not that survives to this temperature.", "The force constants were fitted to the forces in 108 randomly displaced supercells, with Born charges found by perturbation theory with r²SCAN.", "The strongest bonds set the cubic forces' share, which says little of a loosely held atom.", "The carriers' medians are weighted by the heat that each mode carries, and that of the free path needn't be the product of the other two. These medians follow whichever modes still carry the heat, so more scattering can raise them.", "Branches are counted from the lowest at each wavevector.", "The phonons' mesh has 630 wavevectors, and a listed mode's share of the heat is that of all its equivalent wavevectors together. The modes nearest Γ also stand for the longer waves that the mesh misses, so their shares, and those of the lowest frequencies, depend on the mesh.", "Tunnelling between branches is in the conductivity, and is left out of the shares of the heat and of the medians.", "The grains' walls are taken to scatter every phonon. The values by axis within one grain have the bulk crystal's tunnelling.", "An element's sites are numbered in the order in which the structure lists them.", "Wavevectors q are in the reciprocal axes of the conventional cell.", "The values leave out spin–orbit coupling.", "The remaining notes are on the crystal's structure and ground state.", "The gap in r²SCAN is typically 20 to 30% too narrow, by our tests."], "values": {"conductivity_W_per_m_K": 4.6, "conductivity_by_axis_W_per_m_K": {"a": 3.6, "b": 4.8, "c": 5.5}, "principal_conductivities_W_per_m_K": [3.4, 4.8, 5.5], "isotopically_pure_conductivity_W_per_m_K": 4.6, "conductivity_in_100_nm_grains_W_per_m_K": 3.2, "conductivity_by_axis_within_one_100_nm_grain_W_per_m_K": {"a": 2.5, "b": 3.5, "c": 3.8}, "frequency_below_which_heat_is_carried_in_100_nm_grains_cm-1": {"50%": 69, "90%": 187}, "percent_of_heat_by_the_lowest_three_branches_in_100_nm_grains": 73, "lattice_thermal_diffusivity_mm2_per_s": 1.8, "isochoric_heat_capacity_MJ_per_m3_K": 2.59, "heat_carriers": {"median_free_path_nm": 34, "median_speed_km_per_s": 2.9, "median_lifetime_ps": 9.7, "percent_of_heat_capacity_that_carries_half_the_heat": 0.67}, "frequency_below_which_heat_is_carried_cm-1": {"50%": 59, "90%": 145}, "percent_of_heat_by_frequency_cm-1": {"0 to 25": 11, "25 to 50": 30, "50 to 75": 27, "75 to 100": 13, "100 to 125": 6, "125 to 150": 4, "150 to 175": 2, "175 to 200": 1, "200 to 225": 1, "225 to 250": 1, "over 250": 4}, "percent_of_heat_by_branch": {"1": 23, "2": 30, "3": 28, "4": 3, "5": 1, "6": 1, "7 to 39": 12}, "modes_that_carry_the_most_heat": [{"branch": 3, "at": "q = (0, 1/7, 0)", "equivalent_wavevectors": 2, "frequency_cm-1": 45, "speed_km_per_s": 5.8, "lifetime_ps": 24, "percent_of_heat": 2.7}, {"branch": 3, "at": "q = (1/5, 0, 0)", "equivalent_wavevectors": 2, "frequency_cm-1": 32, "speed_km_per_s": 5.2, "lifetime_ps": 40, "percent_of_heat": 2.7}, {"branch": 3, "at": "q = (1/5, 1/7, −1/9)", "equivalent_wavevectors": 4, "frequency_cm-1": 61, "speed_km_per_s": 5.5, "lifetime_ps": 16, "percent_of_heat": 2.5}, {"branch": 3, "at": "q = (0, 0, 1/9)", "equivalent_wavevectors": 2, "frequency_cm-1": 42, "speed_km_per_s": 5.8, "lifetime_ps": 23, "percent_of_heat": 2.3}, {"branch": 1, "at": "q = (1/5, 0, −1/9)", "equivalent_wavevectors": 2, "frequency_cm-1": 21, "speed_km_per_s": 2.9, "lifetime_ps": 93, "percent_of_heat": 2.3}, {"branch": 3, "at": "q = (1/5, 1/7, 0)", "equivalent_wavevectors": 4, "frequency_cm-1": 51, "speed_km_per_s": 5.5, "lifetime_ps": 14, "percent_of_heat": 2.2}, {"branch": 3, "at": "q = (0, 1/7, 1/9)", "equivalent_wavevectors": 4, "frequency_cm-1": 62, "speed_km_per_s": 5.7, "lifetime_ps": 13, "percent_of_heat": 2.2}, {"branch": 3, "at": "q = (1/5, 0, −1/9)", "equivalent_wavevectors": 2, "frequency_cm-1": 46, "speed_km_per_s": 6.0, "lifetime_ps": 20, "percent_of_heat": 2.1}], "heat_capacity_weighted_anharmonic_linewidth_percent_of_frequency": 3.2, "cubic_forces_at_classical_thermal_displacements_percent_of_harmonic": 21, "four_phonon_percent_of_heat_carrying_phonons_scattering": 7, "tunnelling_percent_of_conductivity": 8}, "structure": {"cell": {"a": 11.925, "b": 6.432, "c": 5.405, "beta": 110.43}, "sites": [["Sr", "4i", 0.2804, 0, 0.8384], ["Sn", "2a", 0, 0, 0], ["Sn", "4h", 0, 0.2609, 0.5], ["O", "4i", 0.0965, 0, 0.4083], ["O", "4i", 0.3932, 0, 0.5375], ["O", "8j", 0.1012, 0.2183, 0.8915]], "relaxed_in": "r²SCAN", "starting_structure": "a guess, made by putting other elements into a structure that a learned potential had relaxed, and scaling its cell"}, "ground_state": {"method": "r²SCAN", "program": "dft", "energy_above_hull_meV_per_atom": 20, "magnetic_order": "none"}, "notes_on_the_results": {"notes": ["The direction of the lowest principal value lies along the normal to b and c.", "The conductivity would be 7% higher without four-phonon scattering, and unchanged in the relaxation-time approximation.", "Our own correction for the longest sound waves, which phono3py's mesh samples poorly, gives 14% of the conductivity.", "Tunnelling isn't calculated again for the mean values without four-phonon scattering, with one isotope of each element and in grains, but is held at 0.39 W/(m K).", "By the fitted force constants, the lowest optical mode at Γ is 113 cm⁻¹, with 59% of its kinetic energy on Sn (59% on Sn2) and 33% on Sr; and the lowest mode of the waves that double the cell, at the zone-boundary point q = (1, 0, 0), is 53 cm⁻¹, moving the atoms mostly along b, with 75% of its kinetic energy on Sn (56% on Sn2 and 18% on Sn1) and 21% on O.", "A separate calculation of its harmonic spectrum, by frozen waves, found no imaginary mode at its own wavevectors."]}, "run_times": {"this_property": ["Drawing of randomly displaced supercells: 1 s on 4 vCPUs (AMD EPYC).", "r²SCAN single point, 68 runs: from 11 s (39 atoms, 4 k-points) to 37 s (65 atoms, 4 k-points) on 4 vCPUs (AMD EPYC), summing to 26 min.", "r²SCAN single point, 44 runs: from 9 s (52 atoms, 2×2×2 k-mesh) to 32 s (65 atoms, 2×2×2 k-mesh) on 16 vCPUs (AMD EPYC), summing to 9.1 min.", "r²SCAN DFPT permittivity and Born charges with their ground state (13 atoms, 48 k-points, further k-points of its own for the field's response): 14 s on 16 vCPUs (AMD EPYC).", "phono3py and FourPhonon, phonon Boltzmann transport with three-phonon scattering and randomly sampled four-phonon processes, after a fit of force constants to given forces (13 atoms, 630 three-phonon q-points): 5.8 min on 16 vCPUs (Intel Xeon).", "Together these used 5.8 vCPU-hours."]}}